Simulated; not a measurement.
{"material": "R-3m RbLuO₂(0001) on Pmc2₁ AlInN₂(100) [wurtzite (11-20)]", "family": "junctions of semiconductors and insulators", "design": {"substrate": "AlInN2", "film": "RbLuO2", "fit": 1}, "method": "One abrupt interface between two stoichiometric slabs in vacuum, at 0 K, with the film strained to the substrate. Indices are on the axes of each space group's standard setting. Each crystal was relaxed beforehand in r²SCAN+rVV10 in VASP. The learned potential PET-MAD ranked its faces and endings, and with D3 chose the arrangement, and but for magnetic metals and some other magnets set the film's thinning and inner displacements and each slab's far face, which DFT holds as they are. r²SCAN+rVV10 in our DFT code (PAW, 480 eV, dipole correction) relaxed up to 6 Å on each side of the interface, and the same atoms of each slab alone, for up to three pairs of endings. The values are those of the pair with the highest work of separation less the cost of its two cuts, which is the potential's less what the bare slabs gain in DFT. Band edges are those of the unstrained bulk crystals in HSE06, plus any spin–orbit shift from r²SCAN in VASP, lined up by the atoms' potentials in each slab's middle, and followed to the interface along any field there.", "check_against_measurements": {"summary": "The valence offsets were compared with published measurements on 103 pairs, whatever face was measured, and the conduction offsets on 40, many of them derived from measured gaps. They were 0.91 and 0.93 eV off (root mean square). Half of the valence offsets were within 0.38 eV, but 19 missed by over 1 eV, and the worst by 3.9 eV. Sorted afterwards, those with a face that is said to be made neutral by a partly filled plane, or with a warning of a field, did no better than predicting no change, and those with a gap of over 6 eV were about 1.2 eV off. The work and the dipole are unchecked. About a fifth of the library was added after this comparison: most of its magnets, ordered alloys and semimetals, every crystal of over 24 atoms, and those with Pr, Nd or a noble gas.", "properties": {"valence offset": {"bar": "missed, with a mean error in a change of 0.92 eV, against a bar of 0.35 and 1.76 for predicting no change", "least_change_taken_as_resolved": "0.95 eV"}, "conduction offset": {"bar": "missed, with a mean error in a change of 0.70 eV, against a bar of 0.35 and 1.42 for predicting no change", "least_change_taken_as_resolved": "0.95 eV"}}}, "known_limit": "Where our DFT code holds a lanthanide's 4f shell in the core, it uses pslibrary's PAW files with an added f projector. That projector was set by agreement with VASP, so a repeat in VASP isn't wholly independent.", "warnings": ["Under this face, AlInN₂'s ordered cell has planes with unlike shares of In and Al, where a random alloy's are alike. So its bare levels and the values belong to this ordering and ending, and needn't be the alloy's.", "The 4f electrons of Lu are held in the core, as for a trivalent atom, by pslibrary's PAW files with an added f projector that was set by agreement with VASP.", "AlInN₂ is a small ordered cell, which stands for a crystal whose mixed atoms are usually disordered. Its gap and band edges may differ from a random one's by a few tenths of an eV.", "Nothing tests how far the two crystals would react in time, or whether this interface could be grown. Other faces, endings or oxygen contents can give very different values."], "caution": "Some of these results are doubtful; see the notes after them.", "substrate": {"formula": "AlInN2", "space_group": "Pmc2_1", "lattice_lengths_A": [3.288, 5.762, 5.368], "face": "(100)", "cells_in_the_ending": 1, "outer_planes_before_relaxing": "Al₂N₂, In₂N₂ at 1.6 Å", "on_the_relaxed_bare_face": "each element's outermost atom lies at a depth of 0.0 Å for N, 0.3 Å for Al and 1.6 Å for In", "hse06_gap_eV": 2.51, "r2scan_rvv10_gap_without_spin_orbit_coupling_eV": 1.75, "spin_orbit_coupling_included": true, "bare_ionisation_energy_eV": 6.79, "bare_electron_affinity_eV": 4.28}, "film": {"formula": "RbLuO2", "space_group": "R-3m", "lattice_lengths_A": [3.366, 3.366, 19.334], "face": "(0001)", "cells_in_the_ending": 2, "outer_planes_before_relaxing": "Rb, O₂ at 2.1 Å", "on_the_relaxed_bare_face": "each element's outermost atom lies at a depth of 0.0 Å for Rb, 1.8 Å for O and 2.9 Å for Lu", "note": "The lattice lengths are the unstrained crystal's, and the bare levels the strained film's.", "hse06_gap_eV": 5.17, "r2scan_rvv10_gap_without_spin_orbit_coupling_eV": 4.17, "spin_orbit_coupling_included": true, "bare_ionisation_energy_eV": 2.04, "bare_electron_affinity_eV": -3.13}, "fit": "10 cells of RbLuO₂(0001) on 3 of AlInN₂(100), with [1-100] along [010], in 92.8 Å² and 264 atoms; the film is strained by −1.2% and −4.3% in the plane and +1.2% along its normal", "values": {"valence_offset_eV": 2.01, "conduction_offset_eV": 4.67, "work_of_separation_J_per_m2": 0.39, "shortest_distance_across_A": 3.11, "interface_dipole_eV": -2.75, "alignment": "staggered (type II), with the lower conduction edge in AlInN₂ and the higher valence edge in RbLuO₂"}, "standard_errors": {"valence_offset_eV": 0.2, "conduction_offset_eV": 0.2, "interface_dipole_eV": 0.2}, "definitions": {"valence_offset_eV": "The film's valence edge less the substrate's.", "conduction_offset_eV": "The film's conduction edge less the substrate's.", "work_of_separation_J_per_m2": "The energy to part the interface into two relaxed slabs, with the film still strained.", "shortest_distance_across_A": "The shortest distance between an atom of the substrate and one of the film.", "interface_dipole_eV": "How far joining raises the film's levels against the substrate's, from where a common vacuum level puts them.", "standard_errors": "Rough allowances for tied endings, a field in a slab, charge in r²SCAN's bands or a semimetal's gap on the k-mesh. They aren't statistical, and leave out the method's own error."}, "search": ["the learned potential PET-MAD, with D3's dispersion, relaxed 32 placings of 2 pairs of endings, and has a work of separation of 0.82 J/m² for this one", "AlInN₂ ends, before relaxing and in one cell of its face, in Al₂N₂, In₂N₂ at 1.6 Å", "RbLuO₂(0001) is made neutral by a partly filled outer plane, and ends, before relaxing and in 2 cells of its face, in Rb, O₂ at 2.1 Å", "AlInN₂'s indices are on its ordered cell's axes, and its (100) is the (11-20) face of its parent wurtzite"], "other_endings": ["in the same DFT with AlInN₂ ending in In₂N₂, Al₂N₂ at 1.6 Å, which ranks 0.09 J/m² behind: valence offset +1.70 eV, conduction offset +4.35 eV, dipole −1.98 eV and work of separation 0.30 J/m², with a bare ionisation energy of 5.72 eV for AlInN₂ and Rb–N nearest across (its joined cell's furthest atom, of Rb, moved 0.49 Å; less sure, for charge in r²SCAN's own bands, states deep in a bare slab's gap and a rearranged bare slab)"], "bonding": "shortest distance across 3.11 Å (Rb–N, the film's atom first); contacts within 1.17 times their covalent radii and 0.7 Å of both atoms' shortest: Rb–N 5.4 per nm² at 3.11–3.40 Å, Rb–Al 3.2 per nm² at 3.78–3.79 Å", "structure": {"cell_A": [[0.0, 5.762, 0.0], [-16.105, 0.0, 0.0], [0.0, 0.0, 53.76]], "symbols": "In In N N Al Al N N In In N N Al Al N N In In N N Al Al N N In In N N Al Al N N In In N N Al Al N N In In N N Al Al N N In In N N Al Al N N In In N N Al Al N N In In N N Al Al N N In In N N Al Al N N In In N N Al Al N N In In N N Al Al N N In In N N Al Al N N In In N N Al Al N N In In N N Al Al N N In In N N Al Al N N In In N N Al Al N N In In N N Al Al N N Rb O O Lu Lu O O Rb Rb O O Lu Lu O O Rb Rb O O Lu Lu O O Rb Rb O O Lu Lu O O Rb Rb O O Lu Lu O O Rb Rb O O Lu Lu O O Rb Rb O O Lu Lu O O Rb Rb O O Lu Lu O O Rb Rb O O Lu Lu O O Rb Rb O O Lu Lu O O Rb Rb O O Lu Lu O O Rb Rb O O Lu Lu O O Rb Rb O O Lu Lu O O Rb Rb O O Lu Lu O O Rb Rb O O Lu Lu O O Rb", "substrate_atoms": 144, "positions_from_the_learned_potential_A": [[-10.67, 4.85, 6.78], [-7.98, 0.91, 6.79], [-8.61, 4.69, 6.75], [-5.93, 1.07, 6.74], [-8.06, 3.81, 8.31], [-10.75, 1.95, 8.31], [-6.18, 3.65, 8.29], [-8.87, 2.11, 8.29], [-10.75, 4.75, 9.97], [-8.06, 1.01, 9.97], [-8.56, 4.67, 9.97], [-5.88, 1.1, 9.97], [-8.04, 3.81, 11.6], [-10.73, 1.96, 11.6], [-6.16, 3.65, 11.6], [-8.85, 2.11, 11.6], [-10.73, 4.75, 13.25], [-8.05, 1.01, 13.25], [-8.55, 4.67, 13.25], [-5.87, 1.09, 13.25], [-8.04, 3.81, 14.89], [-10.73, 1.96, 14.89], [-6.16, 3.65, 14.89], [-8.85, 2.11, 14.89], [-10.73, 4.75, 16.54], [-8.05, 1.01, 16.54], [-8.55, 4.67, 16.54], [-5.87, 1.09, 16.54], [-8.04, 3.81, 18.18], [-10.73, 1.96, 18.18], [-6.16, 3.65, 18.18], [-8.85, 2.11, 18.18], [-10.73, 4.75, 19.83], [-8.05, 1.01, 19.83], [-8.55, 4.67, 19.83], [-5.87, 1.09, 19.83], [-8.03, 3.8, 21.42], [-10.71, 1.97, 21.42], [-6.14, 3.67, 21.52], [-8.83, 2.09, 21.52], [-10.75, 4.79, 23.19], [-8.07, 0.98, 23.2], [-8.57, 4.68, 23.08], [-5.89, 1.08, 23.06], [-7.93, 3.57, 24.4], [-10.62, 2.2, 24.42], [-6.2, 3.63, 24.84], [-8.89, 2.12, 24.86], [-5.3, 4.85, 6.78], [-2.61, 0.91, 6.79], [-3.24, 4.69, 6.75], [-0.56, 1.07, 6.74], [-2.69, 3.81, 8.31], [-5.38, 1.95, 8.31], [-0.81, 3.65, 8.29], [-3.5, 2.11, 8.29], [-5.38, 4.75, 9.97], [-2.69, 1.01, 9.97], [-3.19, 4.67, 9.97], [-0.51, 1.1, 9.97], [-2.67, 3.81, 11.6], [-5.36, 1.96, 11.6], [-0.8, 3.65, 11.6], [-3.48, 2.11, 11.6], [-5.36, 4.75, 13.25], [-2.68, 1.01, 13.25], [-3.18, 4.67, 13.25], [-0.5, 1.09, 13.25], [-2.67, 3.81, 14.89], [-5.36, 1.96, 14.89], [-0.8, 3.65, 14.89], [-3.48, 2.11, 14.89], [-5.36, 4.75, 16.54], [-2.68, 1.01, 16.54], [-3.18, 4.67, 16.54], [-0.5, 1.09, 16.54], [-2.67, 3.81, 18.18], [-5.36, 1.96, 18.18], [-0.8, 3.65, 18.18], [-3.48, 2.11, 18.18], [-5.36, 4.75, 19.83], [-2.68, 1.01, 19.83], [-3.18, 4.67, 19.83], [-0.5, 1.09, 19.83], [-2.66, 3.79, 21.41], [-5.35, 1.97, 21.41], [-0.78, 3.67, 21.52], [-3.46, 2.08, 21.51], [-5.38, 4.79, 23.19], [-2.69, 0.96, 23.17], [-3.2, 4.67, 23.07], [-0.52, 1.09, 23.08], [-2.57, 3.56, 24.39], [-5.25, 2.19, 24.38], [-0.84, 3.66, 24.84], [-3.52, 2.09, 24.81], [-16.03, 4.85, 6.78], [-13.35, 0.91, 6.79], [-13.98, 4.69, 6.75], [-11.29, 1.07, 6.74], [-13.43, 3.81, 8.31], [-0.01, 1.95, 8.31], [-11.55, 3.65, 8.29], [-14.24, 2.11, 8.29], [-0.01, 4.75, 9.97], [-13.43, 1.01, 9.97], [-13.93, 4.67, 9.97], [-11.25, 1.1, 9.97], [-13.41, 3.81, 11.6], [-16.09, 1.96, 11.6], [-11.53, 3.65, 11.6], [-14.22, 2.11, 11.6], [-16.1, 4.75, 13.25], [-13.42, 1.01, 13.25], [-13.92, 4.67, 13.25], [-11.24, 1.09, 13.25], [-13.41, 3.81, 14.89], [-16.09, 1.96, 14.89], [-11.53, 3.65, 14.89], [-14.22, 2.11, 14.89], [-16.1, 4.75, 16.54], [-13.42, 1.01, 16.54], [-13.92, 4.67, 16.54], [-11.24, 1.09, 16.54], [-13.41, 3.81, 18.18], [-16.09, 1.96, 18.18], [-11.53, 3.65, 18.18], [-14.22, 2.11, 18.18], [-16.1, 4.75, 19.83], [-13.42, 1.01, 19.83], [-13.92, 4.67, 19.83], [-11.24, 1.09, 19.83], [-13.4, 3.8, 21.42], [-16.08, 1.97, 21.42], [-11.51, 3.68, 21.52], [-14.2, 2.09, 21.52], [-0.01, 4.79, 23.18], [-13.43, 0.97, 23.19], [-13.94, 4.67, 23.07], [-11.26, 1.1, 23.09], [-13.31, 3.57, 24.4], [-16.0, 2.19, 24.42], [-11.58, 3.66, 24.86], [-14.27, 2.11, 24.84], [-13.59, 2.36, 47.02], [-13.6, 4.13, 45.05], [-11.98, 1.34, 45.12], [-13.6, 0.3, 44.02], [-11.98, 3.21, 43.9], [-13.59, 2.2, 42.76], [-11.98, 5.13, 42.79], [-11.98, 1.25, 40.7], [-13.59, 4.13, 40.7], [-11.98, 3.18, 38.58], [-13.59, 0.3, 38.58], [-11.98, 5.09, 37.44], [-13.59, 2.21, 37.44], [-11.98, 1.24, 36.29], [-13.59, 4.12, 36.29], [-13.59, 0.29, 34.17], [-11.98, 3.17, 34.17], [-13.59, 2.2, 32.13], [-11.99, 5.07, 32.16], [-13.59, 4.11, 30.89], [-11.97, 1.22, 30.92], [-13.59, 0.26, 29.83], [-11.97, 3.12, 29.82], [-13.58, 1.99, 27.81], [-0.71, 2.36, 47.02], [-0.71, 4.13, 45.05], [-15.2, 1.34, 45.12], [-0.71, 0.3, 44.02], [-15.21, 3.21, 43.9], [-0.71, 2.2, 42.76], [-15.2, 5.13, 42.79], [-15.2, 1.25, 40.7], [-0.71, 4.13, 40.7], [-15.2, 3.18, 38.58], [-0.71, 0.3, 38.58], [-15.2, 5.09, 37.44], [-0.71, 2.21, 37.44], [-15.2, 1.24, 36.29], [-0.71, 4.12, 36.29], [-0.71, 0.29, 34.17], [-15.2, 3.17, 34.17], [-0.7, 2.18, 32.18], [-15.19, 5.07, 32.16], [-0.71, 4.09, 31.01], [-15.21, 1.22, 30.93], [-0.7, 0.22, 29.9], [-15.21, 3.13, 29.82], [-0.6, 4.45, 27.78], [-3.93, 2.36, 47.02], [-3.93, 4.13, 45.05], [-2.32, 1.34, 45.12], [-3.93, 0.3, 44.02], [-2.32, 3.21, 43.9], [-3.93, 2.2, 42.76], [-2.32, 5.13, 42.79], [-2.32, 1.25, 40.7], [-3.93, 4.13, 40.7], [-2.32, 3.18, 38.58], [-3.93, 0.3, 38.58], [-2.32, 5.09, 37.44], [-3.93, 2.21, 37.44], [-2.32, 1.24, 36.29], [-3.93, 4.12, 36.29], [-3.93, 0.29, 34.17], [-2.32, 3.17, 34.17], [-3.92, 2.2, 32.14], [-2.33, 5.06, 32.16], [-3.93, 4.11, 30.87], [-2.31, 1.21, 30.94], [-3.91, 0.27, 29.85], [-2.28, 3.13, 29.83], [-3.77, 2.05, 27.81], [-7.15, 2.36, 47.02], [-7.15, 4.13, 45.05], [-5.54, 1.34, 45.12], [-7.15, 0.3, 44.02], [-5.54, 3.21, 43.9], [-7.15, 2.2, 42.76], [-5.54, 5.13, 42.79], [-5.54, 1.25, 40.7], [-7.15, 4.13, 40.7], [-5.54, 3.18, 38.58], [-7.15, 0.3, 38.58], [-5.54, 5.09, 37.44], [-7.15, 2.21, 37.44], [-5.54, 1.24, 36.29], [-7.15, 4.12, 36.29], [-7.15, 0.29, 34.17], [-5.54, 3.17, 34.17], [-7.16, 2.2, 32.14], [-5.54, 5.05, 32.12], [-7.15, 4.11, 30.86], [-5.54, 1.21, 30.95], [-7.16, 0.28, 29.83], [-5.54, 3.07, 29.79], [-7.36, 2.06, 27.74], [-10.37, 2.36, 47.02], [-10.37, 4.13, 45.05], [-8.76, 1.34, 45.12], [-10.37, 0.3, 44.02], [-8.76, 3.21, 43.9], [-10.37, 2.2, 42.76], [-8.76, 5.13, 42.79], [-8.76, 1.25, 40.7], [-10.37, 4.13, 40.7], [-8.76, 3.18, 38.58], [-10.37, 0.3, 38.58], [-8.76, 5.09, 37.44], [-10.37, 2.21, 37.44], [-8.76, 1.24, 36.29], [-10.37, 4.12, 36.29], [-10.37, 0.29, 34.17], [-8.76, 3.17, 34.17], [-10.38, 2.18, 32.17], [-8.75, 5.06, 32.15], [-10.37, 4.09, 31.01], [-8.77, 1.21, 30.92], [-10.38, 0.21, 29.88], [-8.8, 3.13, 29.82], [-10.52, 4.36, 27.77]], "relaxed_positions_A": [[-10.67, 4.85, 6.78], [-7.98, 0.91, 6.79], [-8.61, 4.69, 6.75], [-5.93, 1.07, 6.74], [-8.06, 3.81, 8.31], [-10.75, 1.95, 8.31], [-6.18, 3.65, 8.29], [-8.87, 2.11, 8.29], [-10.75, 4.75, 9.97], [-8.06, 1.01, 9.97], [-8.56, 4.67, 9.97], [-5.88, 1.1, 9.97], [-8.04, 3.81, 11.6], [-10.73, 1.96, 11.6], [-6.16, 3.65, 11.6], [-8.85, 2.11, 11.6], [-10.73, 4.75, 13.25], [-8.05, 1.01, 13.25], [-8.55, 4.67, 13.25], [-5.87, 1.09, 13.25], [-8.04, 3.81, 14.89], [-10.73, 1.96, 14.89], [-6.16, 3.65, 14.89], [-8.85, 2.11, 14.89], [-10.73, 4.75, 16.54], [-8.05, 1.01, 16.54], [-8.55, 4.67, 16.54], [-5.87, 1.09, 16.54], [-8.04, 3.81, 18.18], [-10.73, 1.96, 18.18], [-6.16, 3.65, 18.18], [-8.85, 2.11, 18.18], [-10.73, 4.75, 19.83], [-8.05, 1.01, 19.83], [-8.55, 4.67, 19.83], [-5.87, 1.09, 19.83], [-8.04, 3.79, 21.43], [-10.72, 1.97, 21.44], [-6.15, 3.67, 21.5], [-8.84, 2.09, 21.51], [-10.76, 4.79, 23.21], [-8.08, 0.98, 23.21], [-8.58, 4.66, 23.08], [-5.9, 1.09, 23.07], [-7.96, 3.59, 24.47], [-10.65, 2.17, 24.49], [-6.21, 3.66, 24.83], [-8.9, 2.1, 24.86], [-5.3, 4.85, 6.78], [-2.61, 0.91, 6.79], [-3.24, 4.69, 6.75], [-0.56, 1.07, 6.74], [-2.69, 3.81, 8.31], [-5.38, 1.95, 8.31], [-0.81, 3.65, 8.29], [-3.5, 2.11, 8.29], [-5.38, 4.75, 9.97], [-2.69, 1.01, 9.97], [-3.19, 4.67, 9.97], [-0.51, 1.1, 9.97], [-2.67, 3.81, 11.6], [-5.36, 1.96, 11.6], [-0.8, 3.65, 11.6], [-3.48, 2.11, 11.6], [-5.36, 4.75, 13.25], [-2.68, 1.01, 13.25], [-3.18, 4.67, 13.25], [-0.5, 1.09, 13.25], [-2.67, 3.81, 14.89], [-5.36, 1.96, 14.89], [-0.8, 3.65, 14.89], [-3.48, 2.11, 14.89], [-5.36, 4.75, 16.54], [-2.68, 1.01, 16.54], [-3.18, 4.67, 16.54], [-0.5, 1.09, 16.54], [-2.67, 3.81, 18.18], [-5.36, 1.96, 18.18], [-0.8, 3.65, 18.18], [-3.48, 2.11, 18.18], [-5.36, 4.75, 19.83], [-2.68, 1.01, 19.83], [-3.18, 4.67, 19.83], [-0.5, 1.09, 19.83], [-2.67, 3.79, 21.43], [-5.36, 1.97, 21.43], [-0.78, 3.68, 21.5], [-3.47, 2.09, 21.5], [-5.39, 4.79, 23.2], [-2.7, 0.97, 23.19], [-3.22, 4.66, 23.07], [-0.53, 1.1, 23.08], [-2.6, 3.59, 24.45], [-5.28, 2.17, 24.44], [-0.85, 3.67, 24.83], [-3.53, 2.09, 24.81], [-16.03, 4.85, 6.78], [-13.35, 0.91, 6.79], [-13.98, 4.69, 6.75], [-11.29, 1.07, 6.74], [-13.43, 3.81, 8.31], [-0.01, 1.95, 8.31], [-11.55, 3.65, 8.29], [-14.24, 2.11, 8.29], [-0.01, 4.75, 9.97], [-13.43, 1.01, 9.97], [-13.93, 4.67, 9.97], [-11.25, 1.1, 9.97], [-13.41, 3.81, 11.6], [-16.09, 1.96, 11.6], [-11.53, 3.65, 11.6], [-14.22, 2.11, 11.6], [-16.1, 4.75, 13.25], [-13.42, 1.01, 13.25], [-13.92, 4.67, 13.25], [-11.24, 1.09, 13.25], [-13.41, 3.81, 14.89], [-16.09, 1.96, 14.89], [-11.53, 3.65, 14.89], [-14.22, 2.11, 14.89], [-16.1, 4.75, 16.54], [-13.42, 1.01, 16.54], [-13.92, 4.67, 16.54], [-11.24, 1.09, 16.54], [-13.41, 3.81, 18.18], [-16.09, 1.96, 18.18], [-11.53, 3.65, 18.18], [-14.22, 2.11, 18.18], [-16.1, 4.75, 19.83], [-13.42, 1.01, 19.83], [-13.92, 4.67, 19.83], [-11.24, 1.09, 19.83], [-13.4, 3.79, 21.43], [-16.09, 1.97, 21.43], [-11.52, 3.68, 21.51], [-14.2, 2.09, 21.5], [-0.02, 4.79, 23.2], [-13.44, 0.98, 23.2], [-13.95, 4.67, 23.08], [-11.26, 1.11, 23.09], [-13.33, 3.6, 24.47], [-16.03, 2.18, 24.47], [-11.59, 3.67, 24.85], [-14.27, 2.1, 24.83], [-13.59, 2.36, 47.06], [-13.59, 4.13, 45.1], [-11.98, 1.35, 45.17], [-13.59, 0.3, 44.06], [-11.98, 3.21, 43.95], [-13.59, 2.2, 42.8], [-11.98, 5.13, 42.84], [-11.98, 1.25, 40.75], [-13.59, 4.13, 40.75], [-11.98, 3.18, 38.63], [-13.59, 0.3, 38.63], [-11.98, 5.09, 37.48], [-13.59, 2.21, 37.48], [-11.98, 1.24, 36.34], [-13.59, 4.12, 36.34], [-13.59, 0.29, 34.22], [-11.98, 3.17, 34.22], [-13.58, 2.2, 32.1], [-11.99, 5.07, 32.12], [-13.58, 4.12, 30.91], [-11.97, 1.22, 30.94], [-13.59, 0.27, 29.85], [-11.96, 3.13, 29.84], [-13.56, 2.02, 27.9], [-0.71, 2.36, 47.06], [-0.71, 4.13, 45.1], [-15.2, 1.35, 45.17], [-0.71, 0.3, 44.06], [-15.2, 3.21, 43.95], [-0.71, 2.2, 42.8], [-15.2, 5.13, 42.84], [-15.2, 1.25, 40.75], [-0.7, 4.13, 40.75], [-15.2, 3.18, 38.63], [-0.7, 0.3, 38.63], [-15.2, 5.09, 37.48], [-0.7, 2.21, 37.48], [-15.2, 1.24, 36.34], [-0.7, 4.12, 36.34], [-0.7, 0.29, 34.22], [-15.2, 3.17, 34.22], [-0.69, 2.18, 32.15], [-15.18, 5.07, 32.13], [-0.7, 4.09, 31.05], [-15.2, 1.22, 30.95], [-0.7, 0.21, 29.92], [-15.2, 3.13, 29.84], [-0.6, 4.35, 27.88], [-3.93, 2.36, 47.06], [-3.93, 4.13, 45.1], [-2.32, 1.35, 45.17], [-3.93, 0.3, 44.06], [-2.32, 3.21, 43.95], [-3.93, 2.2, 42.8], [-2.32, 5.13, 42.84], [-2.31, 1.25, 40.75], [-3.92, 4.13, 40.75], [-2.31, 3.18, 38.63], [-3.92, 0.3, 38.63], [-2.31, 5.09, 37.48], [-3.92, 2.21, 37.48], [-2.31, 1.24, 36.34], [-3.92, 4.12, 36.34], [-3.92, 0.29, 34.22], [-2.31, 3.17, 34.22], [-3.92, 2.21, 32.11], [-2.33, 5.06, 32.13], [-3.93, 4.11, 30.89], [-2.3, 1.21, 30.97], [-3.91, 0.28, 29.88], [-2.28, 3.13, 29.85], [-3.75, 2.04, 27.91], [-7.15, 2.36, 47.06], [-7.15, 4.13, 45.1], [-5.54, 1.35, 45.17], [-7.15, 0.3, 44.06], [-5.54, 3.21, 43.95], [-7.15, 2.2, 42.8], [-5.54, 5.13, 42.84], [-5.54, 1.25, 40.75], [-7.15, 4.13, 40.75], [-5.54, 3.18, 38.63], [-7.15, 0.3, 38.63], [-5.54, 5.09, 37.48], [-7.15, 2.21, 37.48], [-5.53, 1.24, 36.34], [-7.15, 4.12, 36.34], [-7.15, 0.29, 34.22], [-5.54, 3.17, 34.22], [-7.15, 2.21, 32.1], [-5.54, 5.05, 32.08], [-7.14, 4.12, 30.88], [-5.54, 1.22, 30.98], [-7.15, 0.28, 29.86], [-5.53, 3.07, 29.8], [-7.33, 2.03, 27.87], [-10.37, 2.36, 47.06], [-10.37, 4.13, 45.1], [-8.76, 1.35, 45.17], [-10.37, 0.3, 44.06], [-8.76, 3.21, 43.95], [-10.37, 2.2, 42.8], [-8.76, 5.13, 42.84], [-8.76, 1.25, 40.75], [-10.37, 4.13, 40.75], [-8.76, 3.18, 38.63], [-10.37, 0.3, 38.63], [-8.76, 5.09, 37.48], [-10.37, 2.21, 37.48], [-8.76, 1.24, 36.34], [-10.37, 4.12, 36.34], [-10.37, 0.29, 34.22], [-8.76, 3.17, 34.22], [-10.37, 2.18, 32.14], [-8.73, 5.06, 32.12], [-10.36, 4.09, 31.04], [-8.77, 1.21, 30.96], [-10.37, 0.21, 29.9], [-8.78, 3.13, 29.84], [-10.45, 4.34, 27.85]], "largest_force_eV_per_A": 0.026}, "notes_on_the_results": {"warnings": ["The slab of AlInN₂ carries a field, by which its levels are put 0.20 eV lower at the interface than in its middle. The values are less sure for that.", "Alone, the slab of RbLuO₂ carries a field, by which its bare levels were moved 0.18 eV.", "In the slab of RbLuO₂, the elements' potentials have shifted from the bulk's by amounts that differ by 0.32 eV, and their mean places its edges.", "Alone, the slab of RbLuO₂ has states deep in its gap, as a face that isn't fully reconstructed does. Its bare levels, the dipole and the work may therefore be far from a real surface's, and so may the line-up where the crystals hardly bond.", "In r²SCAN's narrower gaps the two crystals' bands overlap, so charge that passes between them may make the offsets too small.", "The joined cell has rearranged, moving an atom of Rb in RbLuO₂ by 2.2 Å, and another search could end elsewhere.", "Alone, the slab of RbLuO₂ has rearranged, moving an atom of Rb by 2.1 Å, much as in the joined cell. Its bare levels are that slab's, and the work is measured against it."]}, "run_times": ["structure search with the learned potential PET-MAD and D3 (264 atoms): 506 s on 16 vCPUs (AMD EPYC).", "r²SCAN+rVV10 potentials and edges of a bulk crystal in our DFT code (8 atoms): 5 s on 16 vCPUs (AMD EPYC).", "HSE06 band edges of a bulk crystal in our DFT code (8 atoms): 9 s on 16 vCPUs (AMD EPYC).", "r²SCAN+rVV10 potentials and edges of a bulk crystal in our DFT code (4 atoms): 2 s on 16 vCPUs (AMD EPYC).", "HSE06 band edges of a bulk crystal in our DFT code (4 atoms): 14 s on 16 vCPUs (AMD EPYC).", "r²SCAN+rVV10 relaxation of a slab in our DFT code, 4 runs (120 to 264 atoms): 2,053 to 18,578 s each on 16 vCPUs (Intel Xeon).", "r²SCAN+rVV10 single point of a slab in our DFT code, 3 runs (120 to 264 atoms): 502 to 6,068 s each on 16 vCPUs (Intel Xeon).", "r²SCAN+rVV10 relaxation of a slab in our DFT code, 2 runs (144 atoms): 118 to 123 s each on 16 vCPUs (AMD EPYC).", "r²SCAN+rVV10 single point of a slab in our DFT code, 2 runs (144 atoms): 45 to 91 s each on 16 vCPUs (AMD EPYC)."]}